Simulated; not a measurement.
{"material": "Imm2 Cu₂SnTe₃(010) on Pnma SrCaSi(100)", "family": "metals on semiconductors and insulators", "design": {"substrate": "SrCaSi", "film": "Cu2SnTe3", "fit": 1}, "method": "One abrupt interface between two stoichiometric slabs in vacuum, at 0 K, with the film strained to the substrate. Each crystal was relaxed beforehand in r²SCAN+rVV10 in VASP. The learned potential PET-MAD ranked its faces and endings, and with D3 chose the arrangement, and but for a ferromagnet set the film's thinning and inner displacements and each slab's far face, which DFT holds as they are. r²SCAN+rVV10 in our DFT code (PAW, 480 eV, dipole correction) relaxed up to 6 Å on each side of the interface, and the same atoms of each slab alone, for up to three pairs of endings. The values are those of the pair with the highest work of separation less what its two cuts cost in the potential. Band edges are those of the unstrained bulk crystals in HSE06, plus any spin–orbit shift from r²SCAN in VASP, lined up by the atoms' potentials in each slab's middle, and followed to the interface along any field there.", "check_against_measurements": {"summary": "The barriers were compared with published measurements on 249 pairs, whatever face was measured and with a pair's two barriers related by its measured gap, and were 0.45 eV off for electrons and 0.53 for holes (root mean square), with the largest misses on wide gaps. Their differences between two substrates under one metal beat predicting none, though for electrons only narrowly without the gaps of over 5 eV, but those between two metals on one substrate didn't: they were 0.44 eV off against 0.38, though 70% of those measured at 0.2 eV or more had the right sign. The works were compared with those of 62 pairs, mostly from liquid drops on ceramics or glass and then raised by 28% (the median by which the solid metals' calculated surface energies exceed their liquids' measured surface tensions), and were 0.76 J/m² too high on average, most of all on nitrides, SiC and diamond, and their differences were worse than predicting none (1.04 against 0.54 J/m²). The dipole is unchecked. Where two metals' barriers were calculated to differ by 0.65 eV or more, the measured difference was typically a third of that, so a ranking of metals is the calculation's, and may not hold in real contacts. The 25 electron barriers that were calculated at 0.6 eV or less, with 1.5 eV or more for holes, were 0.5 eV too low on average. About a fifth of the library was added after this comparison: most of its magnets, ordered alloys and semimetals, every crystal of over 24 atoms, and those with Pr, Nd or a noble gas. Eleven electron barriers with those metals, seven of them Cr's, were then 0.77 eV off, or 0.43 without Cr on BN, which was 2.2 eV too low. Three more were stopped unfinished.", "properties": {"electron barrier": {"bar": "missed, with an error in a change of substrate of 0.63 eV, against a bar of 0.40 and 1.31 for predicting no change", "least_change_taken_as_resolved": "0.65 eV"}, "hole barrier": {"bar": "missed, with an error in a change of substrate of 0.80 eV, against a bar of 0.40 and 1.71 for predicting no change", "least_change_taken_as_resolved": "0.8 eV"}}, "failed": {"a barrier's change between two metals on one substrate": "an error of 0.44 eV, against a bar of 0.40 and 0.38 for predicting no change", "work of separation": "an error in a change of 1.04 J/m², against a bar of 0.45 and 0.54 for predicting no change"}}, "warnings": ["Nothing tests whether the two crystals would react, or whether this interface could be grown. Other faces, endings or oxygen contents can give very different values."], "caution": "Some of these results are doubtful; see the notes after them.", "substrate": {"formula": "SrCaSi", "space_group": "Pnma", "lattice_lengths_A": [8.066, 4.911, 9.105], "face": "(100)", "cells_in_the_ending": 1, "outer_planes_before_relaxing": "Sr, Ca at 1.0 Å, Si₂ at 1.8 Å, Ca at 2.7 Å", "hse06_gap_eV": 0.84, "spin_orbit_coupling_included": true, "bare_ionisation_energy_eV": 2.45, "bare_electron_affinity_eV": 1.61}, "film": {"formula": "Cu2SnTe3", "space_group": "Imm2", "lattice_lengths_A": [4.349, 12.919, 6.039], "face": "(010)", "cells_in_the_ending": 1, "outer_planes_before_relaxing": "CuTe, SnTe at 2.3 Å", "bare_work_function_eV": 4.58}, "fit": "5 cells of Cu₂SnTe₃(010) on 3 of SrCaSi(100), with [201] along [011], in 134.1 Å² and 168 atoms; the film is strained by +4.6% and −2.3% in the plane and −1.0% along its normal", "values": {"electron_barrier_eV": 0.72, "hole_barrier_eV": 0.12, "work_of_separation_J_per_m2": 1.52, "shortest_distance_across_A": 2.29, "interface_dipole_eV": 2.25}, "standard_errors": {"electron_barrier_eV": 0.2, "hole_barrier_eV": 0.2}, "definitions": {"electron_barrier_eV": "The substrate's conduction edge less the Fermi level.", "hole_barrier_eV": "The Fermi level less the substrate's valence edge.", "work_of_separation_J_per_m2": "The energy to part the interface into two relaxed slabs, with the film still strained.", "shortest_distance_across_A": "The shortest distance between an atom of the substrate and one of the film.", "interface_dipole_eV": "How far joining raises the film's levels against the substrate's, from where a common vacuum level puts them.", "standard_errors": "Rough allowances for tied endings, a field in a slab or charge in r²SCAN's bands. They aren't statistical, and leave out the method's own error."}, "search": ["the learned potential PET-MAD, with D3's dispersion, relaxed 32 placings, and has a work of separation of 1.68 J/m² for this one", "SrCaSi ends, before relaxing and in one cell of its face, in Sr, Ca at 1.0 Å, Si₂ at 1.8 Å, Ca at 2.7 Å", "Cu₂SnTe₃ ends, before relaxing and in one cell of its face, in CuTe, SnTe at 2.3 Å"], "other_endings": [], "bonding": "shortest distance across 2.29 Å (Cu–Si, the film's atom first); contacts within 1.17 times their covalent radii and 0.7 Å of both atoms' shortest: Cu–Si 0.7 per nm² at 2.29 Å, Te–Si 2.2 per nm² at 2.61–2.64 Å, Cu–Ca 2.2 per nm² at 2.96–3.31 Å, Te–Ca 6.7 per nm² at 3.04–3.43 Å, Te–Sr 4.5 per nm² at 3.29–3.40 Å, Cu–Sr 1.5 per nm² at 3.32–3.64 Å, Sn–Ca 1.5 per nm² at 3.42–3.55 Å, Sn–Sr 1.5 per nm² at 3.50–3.53 Å", "structure": {"cell_A": [[4.911, 9.105, 0.0], [-9.822, 9.105, 0.0], [0.0, 0.0, 50.4]], "symbols": "Sr Ca Si Si Ca Sr Sr Ca Si Si Ca Sr Sr Ca Si Si Ca Sr Sr Ca Si Si Ca Sr Sr Ca Si Si Ca Sr Sr Ca Si Si Ca Sr Sr Ca Si Si Ca Sr Sr Ca Si Si Ca Sr Sr Ca Si Si Ca Sr Sr Ca Si Si Ca Sr Sr Ca Si Si Ca Sr Sr Ca Si Si Ca Sr Sr Ca Si Si Ca Sr Sr Ca Si Si Ca Sr Sr Ca Si Si Ca Sr Sr Ca Si Si Ca Sr Sr Ca Si Si Ca Sr Sr Ca Si Si Ca Sr Te Cu Sn Te Cu Te Te Cu Sn Te Cu Te Te Cu Sn Te Cu Te Te Cu Sn Te Cu Te Te Cu Sn Te Cu Te Te Cu Sn Te Cu Te Te Cu Sn Te Cu Te Te Cu Sn Te Cu Te Te Cu Sn Te Cu Te Te Cu Sn Te Cu Te", "substrate_atoms": 108, "positions_from_the_learned_potential_A": [[-3.68, 16.51, 7.36], [-3.69, 12.75, 7.99], [-1.23, 14.68, 8.6], [-3.69, 10.05, 9.18], [-6.14, 8.55, 9.75], [-1.23, 12.03, 10.71], [-3.68, 15.3, 11.08], [-3.68, 9.77, 12.16], [-6.14, 8.14, 12.8], [-3.68, 12.69, 13.07], [-1.23, 14.33, 13.76], [-1.23, 10.74, 14.78], [-3.68, 16.58, 15.12], [-3.68, 12.98, 16.14], [-1.23, 14.62, 16.83], [-3.68, 10.07, 17.1], [-6.14, 8.43, 17.79], [-1.23, 12.02, 18.81], [-3.68, 15.29, 19.16], [-3.68, 9.78, 20.18], [-6.14, 8.14, 20.86], [-3.68, 12.69, 21.14], [-1.23, 14.33, 21.82], [-1.23, 10.74, 22.84], [-3.68, 16.58, 23.19], [-3.68, 12.98, 24.21], [-1.23, 14.62, 24.9], [-3.68, 10.07, 25.17], [-6.19, 8.42, 25.79], [-1.16, 11.91, 26.78], [-3.65, 15.28, 27.54], [-3.67, 9.57, 28.1], [-6.17, 8.29, 28.66], [-3.54, 12.34, 28.76], [-6.33, 7.05, 31.28], [-1.25, 11.4, 30.98], [1.23, 7.4, 7.36], [1.22, 3.65, 7.99], [-6.14, 14.68, 8.6], [-8.6, 10.05, 9.18], [3.68, 8.55, 9.75], [-6.14, 12.03, 10.71], [1.23, 6.2, 11.08], [-8.59, 9.77, 12.16], [3.68, 8.14, 12.8], [1.23, 3.59, 13.07], [-6.14, 14.33, 13.76], [-6.14, 10.74, 14.78], [1.23, 7.47, 15.12], [1.23, 3.88, 16.14], [-6.14, 14.62, 16.83], [-8.59, 10.07, 17.1], [3.68, 8.43, 17.79], [-6.14, 12.02, 18.81], [1.23, 6.19, 19.16], [-8.59, 9.78, 20.18], [3.68, 8.14, 20.86], [1.23, 3.59, 21.14], [-6.14, 14.33, 21.82], [-6.14, 10.74, 22.84], [1.23, 7.47, 23.19], [1.23, 3.88, 24.21], [-6.14, 14.62, 24.9], [-8.59, 10.07, 25.17], [3.73, 8.46, 25.82], [-6.22, 11.92, 26.95], [1.35, 6.09, 27.24], [-8.65, 9.67, 28.79], [3.68, 8.05, 28.66], [1.35, 3.7, 29.38], [3.17, 6.02, 30.7], [-5.75, 11.05, 30.8], [-3.68, 7.4, 7.36], [-3.69, 3.65, 7.99], [-1.23, 5.57, 8.6], [1.23, 10.05, 9.18], [-1.23, 8.55, 9.75], [-1.23, 2.92, 10.71], [-3.68, 6.2, 11.08], [1.23, 9.77, 12.16], [-1.23, 8.14, 12.8], [-3.68, 3.59, 13.07], [-1.23, 5.23, 13.76], [-1.23, 1.63, 14.78], [-3.68, 7.47, 15.12], [-3.68, 3.88, 16.14], [-1.23, 5.52, 16.83], [1.23, 10.07, 17.1], [-1.23, 8.43, 17.79], [-1.23, 2.92, 18.81], [-3.68, 6.19, 19.16], [1.23, 9.78, 20.18], [-1.23, 8.14, 20.86], [-3.68, 3.59, 21.14], [-1.23, 5.23, 21.82], [-1.23, 1.63, 22.84], [-3.68, 7.47, 23.19], [-3.68, 3.88, 24.21], [-1.23, 5.52, 24.9], [1.23, 10.07, 25.17], [-1.27, 8.36, 25.72], [-1.14, 2.9, 27.0], [-3.94, 6.03, 27.63], [1.17, 9.39, 28.47], [-1.36, 7.7, 28.51], [1.28, 12.22, 28.89], [-0.63, 5.7, 30.6], [-1.62, 1.71, 31.16], [-5.38, 7.96, 43.04], [-0.91, 4.38, 42.31], [-4.61, 6.79, 40.68], [-0.85, 13.31, 40.64], [-0.12, 12.08, 38.48], [-5.42, 8.1, 38.35], [-0.96, 13.61, 36.74], [-4.42, 6.6, 36.51], [-1.26, 5.32, 34.09], [-4.65, 7.26, 34.0], [-2.82, 6.46, 32.44], [-2.63, 8.4, 30.71], [1.5, 4.32, 43.04], [-3.85, 9.84, 42.31], [-7.56, 12.25, 40.68], [-8.7, 9.66, 40.64], [-7.98, 8.43, 38.48], [1.45, 4.46, 38.35], [-9.08, 10.03, 36.67], [-7.55, 12.08, 36.4], [-4.69, 10.23, 34.05], [1.48, 4.22, 34.07], [1.31, 3.32, 31.62], [-3.73, 13.85, 30.87], [-1.45, 9.78, 43.04], [3.02, 6.2, 42.31], [-0.68, 8.61, 40.68], [-1.83, 6.02, 40.64], [-1.1, 4.79, 38.48], [-1.49, 9.92, 38.35], [-1.86, 6.31, 36.63], [-0.56, 8.49, 36.39], [3.08, 6.77, 33.95], [-1.64, 9.99, 34.51], [-1.09, 8.21, 32.76], [1.22, 8.3, 31.7], [-4.4, 15.25, 43.04], [0.07, 11.66, 42.31], [-3.63, 14.07, 40.68], [-4.77, 11.48, 40.64], [-4.05, 10.25, 38.48], [-4.44, 15.38, 38.35], [-4.98, 11.67, 36.49], [-3.52, 13.79, 36.55], [-0.49, 12.65, 34.21], [-3.71, 15.36, 34.53], [-2.43, 13.8, 33.04], [-3.98, 4.73, 30.86], [-2.43, 2.5, 43.04], [-7.78, 8.02, 42.31], [3.25, 10.43, 40.68], [2.1, 7.84, 40.64], [2.82, 6.61, 38.48], [-2.48, 2.63, 38.35], [2.04, 8.03, 36.35], [3.12, 10.37, 36.3], [-7.46, 8.94, 34.71], [-2.58, 2.66, 34.24], [0.77, 8.78, 34.25], [-8.5, 9.61, 32.07]], "relaxed_positions_A": [[-3.68, 16.51, 7.36], [-3.69, 12.75, 7.99], [-1.23, 14.68, 8.6], [-3.69, 10.05, 9.18], [-6.14, 8.55, 9.75], [-1.23, 12.03, 10.71], [-3.68, 15.3, 11.08], [-3.68, 9.77, 12.16], [-6.14, 8.14, 12.8], [-3.68, 12.69, 13.07], [-1.23, 14.33, 13.76], [-1.23, 10.74, 14.78], [-3.68, 16.58, 15.12], [-3.68, 12.98, 16.14], [-1.23, 14.62, 16.83], [-3.68, 10.07, 17.1], [-6.14, 8.43, 17.79], [-1.23, 12.02, 18.81], [-3.68, 15.29, 19.16], [-3.68, 9.78, 20.18], [-6.14, 8.14, 20.86], [-3.68, 12.69, 21.14], [-1.23, 14.33, 21.82], [-1.23, 10.74, 22.84], [-3.68, 16.58, 23.19], [-3.68, 12.98, 24.21], [-1.23, 14.62, 24.9], [-3.68, 10.07, 25.17], [-6.16, 8.4, 25.79], [-1.17, 11.95, 26.76], [-3.62, 15.26, 27.56], [-3.65, 9.58, 28.08], [-6.16, 8.28, 28.7], [-3.58, 12.35, 28.78], [-6.47, 7.03, 31.34], [-1.25, 11.46, 30.97], [1.23, 7.4, 7.36], [1.22, 3.65, 7.99], [-6.14, 14.68, 8.6], [-8.6, 10.05, 9.18], [3.68, 8.55, 9.75], [-6.14, 12.03, 10.71], [1.23, 6.2, 11.08], [-8.59, 9.77, 12.16], [3.68, 8.14, 12.8], [1.23, 3.59, 13.07], [-6.14, 14.33, 13.76], [-6.14, 10.74, 14.78], [1.23, 7.47, 15.12], [1.23, 3.88, 16.14], [-6.14, 14.62, 16.83], [-8.59, 10.07, 17.1], [3.68, 8.43, 17.79], [-6.14, 12.02, 18.81], [1.23, 6.19, 19.16], [-8.59, 9.78, 20.18], [3.68, 8.14, 20.86], [1.23, 3.59, 21.14], [-6.14, 14.33, 21.82], [-6.14, 10.74, 22.84], [1.23, 7.47, 23.19], [1.23, 3.88, 24.21], [-6.14, 14.62, 24.9], [-8.59, 10.07, 25.17], [3.71, 8.42, 25.8], [-6.23, 11.92, 26.95], [1.3, 6.07, 27.23], [-8.66, 9.68, 28.88], [3.68, 8.02, 28.65], [1.29, 3.68, 29.4], [3.12, 5.91, 30.65], [-5.73, 10.98, 30.81], [-3.68, 7.4, 7.36], [-3.69, 3.65, 7.99], [-1.23, 5.57, 8.6], [1.23, 10.05, 9.18], [-1.23, 8.55, 9.75], [-1.23, 2.92, 10.71], [-3.68, 6.2, 11.08], [1.23, 9.77, 12.16], [-1.23, 8.14, 12.8], [-3.68, 3.59, 13.07], [-1.23, 5.23, 13.76], [-1.23, 1.63, 14.78], [-3.68, 7.47, 15.12], [-3.68, 3.88, 16.14], [-1.23, 5.52, 16.83], [1.23, 10.07, 17.1], [-1.23, 8.43, 17.79], [-1.23, 2.92, 18.81], [-3.68, 6.19, 19.16], [1.23, 9.78, 20.18], [-1.23, 8.14, 20.86], [-3.68, 3.59, 21.14], [-1.23, 5.23, 21.82], [-1.23, 1.63, 22.84], [-3.68, 7.47, 23.19], [-3.68, 3.88, 24.21], [-1.23, 5.52, 24.9], [1.23, 10.07, 25.17], [-1.29, 8.37, 25.72], [-1.16, 2.85, 26.97], [-3.94, 6.01, 27.6], [1.13, 9.38, 28.5], [-1.37, 7.69, 28.51], [1.26, 12.21, 28.88], [-0.62, 5.74, 30.62], [-1.66, 1.86, 31.16], [-5.36, 7.99, 43.07], [-0.89, 4.4, 42.34], [-4.59, 6.81, 40.71], [-0.83, 13.33, 40.67], [-0.1, 12.1, 38.51], [-5.4, 8.12, 38.38], [-0.92, 13.61, 36.75], [-4.39, 6.62, 36.54], [-1.24, 5.34, 34.09], [-4.63, 7.29, 34.01], [-2.8, 6.53, 32.45], [-2.63, 8.44, 30.7], [1.52, 4.34, 43.07], [-3.83, 9.86, 42.34], [-7.54, 12.27, 40.71], [-8.68, 9.69, 40.67], [-7.96, 8.46, 38.51], [1.47, 4.48, 38.38], [-9.03, 10.05, 36.7], [-7.49, 12.1, 36.46], [-4.66, 10.25, 34.06], [1.5, 4.2, 34.11], [1.32, 3.31, 31.66], [-3.8, 13.8, 30.95], [-1.43, 9.81, 43.07], [3.04, 6.22, 42.34], [-0.66, 8.63, 40.71], [-1.81, 6.04, 40.67], [-1.08, 4.81, 38.51], [-1.47, 9.94, 38.38], [-1.84, 6.31, 36.65], [-0.52, 8.49, 36.47], [3.12, 6.76, 33.96], [-1.57, 9.95, 34.55], [-1.06, 8.27, 32.71], [1.29, 8.3, 31.71], [-4.38, 15.27, 43.07], [0.09, 11.68, 42.34], [-3.61, 14.09, 40.71], [-4.75, 11.51, 40.67], [-4.03, 10.28, 38.51], [-4.42, 15.4, 38.38], [-4.92, 11.69, 36.52], [-3.48, 13.83, 36.58], [-0.45, 12.6, 34.21], [-3.68, 15.38, 34.54], [-2.43, 13.75, 33.07], [-3.94, 4.78, 30.86], [-2.41, 2.52, 43.07], [-7.76, 8.04, 42.34], [3.27, 10.45, 40.71], [2.12, 7.86, 40.67], [2.84, 6.63, 38.51], [-2.46, 2.66, 38.38], [2.1, 8.05, 36.4], [3.16, 10.39, 36.35], [-7.44, 8.99, 34.68], [-2.54, 2.69, 34.29], [0.77, 8.58, 34.28], [-8.58, 9.62, 32.1]], "largest_force_eV_per_A": 0.025}, "notes_on_the_results": {"known_limit": "The crystals have begun to react or mix, which the values include, where atoms have lost at least half of their shortest bonds to their own crystal and are bonded to the other: 1 Ca of SrCaSi (from Si to Cu) and 2 Te of Cu₂SnTe₃ (from Cu to Si). Against measurements of liquid metals on crystals with a gap, this method's works of separation did worse than predicting no change. They are those of ideal, clean faces, and can be many times the measured ones, above all on diamond, SiC and nitrides.", "warnings": ["The Fermi level has reached r²SCAN's own valence band, whose carriers hold it back, so the barriers are less sure. The edges are read just behind the relaxed atoms.", "The interface has rearranged, moving an atom of Ca in SrCaSi by 2.3 Å and an atom of Cu in Cu₂SnTe₃ by 3.8 Å. The work includes that, and another search could end elsewhere."]}, "run_times": ["structure search with the learned potential PET-MAD and D3 (168 atoms): 438 s on 16 vCPUs (AMD EPYC).", "r²SCAN+rVV10 potentials and edges of a bulk crystal in our DFT code (12 atoms): 6 s on 16 vCPUs (AMD EPYC).", "HSE06 band edges of a bulk crystal in our DFT code (12 atoms): 9 s on 16 vCPUs (AMD EPYC).", "r²SCAN+rVV10 relaxation of a slab in our DFT code, 3 runs (60 to 168 atoms): 78 to 3,938 s each on 16 vCPUs (AMD EPYC, Intel Xeon).", "r²SCAN+rVV10 single point of a slab in our DFT code (168 atoms): 599 s on 60 vCPUs (AMD EPYC).", "r²SCAN+rVV10 single point of a slab in our DFT code, 2 runs (60 to 108 atoms): 121 to 380 s each on 16 vCPUs (AMD EPYC)."]}